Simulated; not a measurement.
{"property": "energy of a planar fault", "host": "InAs", "host_structure": "zinc-blende", "fault": "antiphase boundary on (1 1 0)", "condition": "10×10²⁰ free holes per cm³", "series": ["The antiphase boundary on (1 1 0) in zinc-blende InAs, by free carriers"], "definition": "The energy is the excess over the perfect crystal, for each unit of the fault's area. The two elements change places across the boundary, so that as built like atoms bond, as many of each. As it relaxed, its two sides moved 0.4 Å sideways from the ideal structure's. The carriers have a uniform background of opposite charge in place of dopants, in the neutral crystal's lattice. The smearing weakens their binding, and a deep level can draw only on the carriers of this short cell.", "method": "r²SCAN, with plane waves and PAW, in a periodic cell of 56 atoms with no vacuum, and two boundaries in its 61 Å. Its structure was searched for in the unstrained neutral crystal. The learned potential PET-MAD relaxed 4 shaken starts, and 4 in cells doubled in the plane. r²SCAN relaxed the ideal structure, the potential's lowest and a shake of the best, with the atoms and the cell's third vector free. No atom was added or removed. The best was then shaken and relaxed again with the free carriers, so a quite different form that this favours would be missed. The plane waves faded out smoothly about a cutoff of 390 eV, with Gaussian smearing of 0.1 eV, and energies are taken to zero width. It was relaxed on 12×9×1 k-points, and its energy is on 23×17×2. The DFT code's search for lower electronic states ran on each final structure, and included magnetic ones. HSE06, PBEsol and LDA repeated it as single points on r²SCAN's structures, at 300, 300 and 300 eV. The structures were scaled by 0.996 for PBEsol and 0.986 for LDA, which brings the pure host to that functional's own volume. HSE06 took the coarser mesh, and its energies add r²SCAN's change from that to the finer one. There is no spin–orbit coupling, and no vibration or temperature. Neighbours are listed out to 3.23 Å, or to 1.22 times the nearest one's distance if that is more.", "known_errors": "Boundaries of this sort haven't been checked against measurements. Cells half as long again moved 14 faults' energies by 1.2 mJ/m² (0.5%) on average, and at most by 9 (2.5%). A search with about three times the starts changed none of 19 boundaries drawn at random. The effect of strain or of carriers hasn't been checked against measurements.", "fault_energy_mJ_per_m2": {"r2SCAN": 344, "HSE06": 321, "PBEsol": 284, "LDA": 294}, "agreement": "The methods agree on the sign. They span 60, or 19% of their mean size.", "at_the_fault_r2SCAN": {"energy_for_each_cell_of_the_plane_meV": 566.9, "area_of_that_cell_ang2": 26.39, "on_the_coarser_mesh_mJ_per_m2": 345, "expansion_along_the_normal_ang": 0.018, "nearest_inequivalent_atoms": [{"element": "In", "height_ang": -5.46, "neighbours_ang": "1 As at 2.627, 2 As at 2.640, 1 As at 2.657", "bader_charge_e": 0.86}, {"element": "As", "height_ang": -5.38, "neighbours_ang": "3 In at 2.640, 1 In at 2.667", "bader_charge_e": -0.8}, {"element": "As", "height_ang": -3.27, "neighbours_ang": "1 In at 2.630, 2 In at 2.637, 1 In at 2.657", "bader_charge_e": -0.81}, {"element": "In", "height_ang": -3.26, "neighbours_ang": "3 As at 2.638, 1 As at 2.723", "bader_charge_e": 0.85}, {"element": "In", "height_ang": -1.06, "neighbours_ang": "1 As at 2.630, 2 As at 2.666, 1 In at 2.783", "bader_charge_e": 0.62}, {"element": "As", "height_ang": -1.06, "neighbours_ang": "1 As at 2.433, 2 In at 2.666, 1 In at 2.723", "bader_charge_e": -0.52}]}, "perfect_crystal_r2SCAN": {"space_group": "F-43m (216)", "unstrained_cell_to_which_the_indices_refer": {"a_ang": 6.109, "b_ang": 6.109, "c_ang": 6.109, "alpha": 90.0, "beta": 90.0, "gamma": 90.0}, "bulk_modulus_at_fixed_shape_and_sites_GPa": 57, "unstrained_gap_eV": 0.09, "atoms": [{"element": "In", "neighbours_ang": "4 As at 2.645", "bader_charge_e": 0.86}, {"element": "As", "neighbours_ang": "4 In at 2.645", "bader_charge_e": -0.8}]}, "structure_r2SCAN": {"space_group": "Pnnm (58)", "cell_ang": [[4.32, 0.0, 0.0], [0.0, 6.109, 0.0], [0.0, 0.0, 60.512]], "atoms_ang": ["In 2.157 3.260 1.060", "As -0.003 4.787 1.074", "In -0.003 0.205 3.231", "As 2.157 1.732 3.220", "In 2.157 3.264 5.366", "As -0.003 4.788 5.399", "In -0.003 0.211 7.550", "As 2.157 1.732 7.531", "In 2.157 3.279 9.654", "As -0.003 4.795 9.738", "In -0.003 0.260 11.857", "As 2.157 1.774 11.843", "In 2.157 3.195 14.055", "As -0.003 4.758 14.052", "As -0.003 -0.169 16.179", "In 2.157 1.394 16.177", "As 2.157 2.816 18.389", "In -0.003 4.329 18.374", "As -0.003 -0.205 20.494", "In 2.157 1.310 20.578", "As 2.157 2.858 22.700", "In -0.003 4.378 22.681", "As -0.003 -0.199 24.833", "In 2.157 1.325 24.865", "As 2.157 2.858 27.011", "In -0.003 4.384 27.000", "As -0.003 -0.198 29.158", "In 2.157 1.329 29.172", "As 2.157 2.857 31.330", "In -0.003 4.384 31.316", "As -0.003 -0.197 33.476", "In 2.157 1.329 33.487", "As 2.157 2.856 35.655", "In -0.003 4.380 35.622", "As -0.003 -0.197 37.787", "In 2.157 1.324 37.806", "As 2.157 2.849 39.994", "In -0.003 4.365 39.910", "As -0.003 -0.239 42.099", "In 2.157 1.274 42.114", "As 2.157 2.885 44.308", "In -0.003 4.448 44.311", "In -0.003 0.141 46.433", "As 2.157 1.704 46.436", "In 2.157 3.315 48.630", "As -0.003 4.828 48.645", "In -0.003 0.225 50.834", "As 2.157 1.740 50.750", "In 2.157 3.265 52.938", "As -0.003 4.786 52.957", "In -0.003 0.209 55.121", "As 2.157 1.733 55.089", "In 2.157 3.260 57.257", "As -0.003 4.786 57.267", "In -0.003 0.205 59.428", "As 2.157 1.733 59.414"]}, "notes_on_the_results": {"doubts": ["In HSE06 the DFT code warned of excitonic_instability. That is a numerical caution on a cell with little or no gap, and not a finding."]}, "run_times": ["r²SCAN relaxation of the perfect crystal, in the DFT code (2 atoms): 10 s on 8 vCPUs (AMD EPYC).", "a search of a boundary's structures on the learned potential PET-MAD (56 atoms): 46 s on 16 vCPUs (AMD EPYC).", "r²SCAN relaxation of a fault, with single points of it and of the perfect crystal, in the DFT code (56 atoms): 1,169 s on 16 vCPUs (AMD EPYC).", "r²SCAN relaxation of a fault under its strain or carriers, with single points of it and of the perfect crystal, in the DFT code, in which at least one calculation stopped for want of memory (56 atoms): 2,433 s on 16 vCPUs (Intel Xeon).", "HSE06 single points on r²SCAN's structures, in the DFT code (56 atoms): 1,174 s on 32 vCPUs (Intel Xeon).", "PBEsol search for the perfect crystal's volume, in the DFT code (2 atoms): 4 s on 8 vCPUs (AMD EPYC).", "PBEsol single points on r²SCAN's structures, in the DFT code (56 atoms): 473 s on 32 vCPUs (AMD EPYC).", "LDA search for the perfect crystal's volume, in the DFT code (2 atoms): 4 s on 8 vCPUs (AMD EPYC).", "LDA single points on r²SCAN's structures, in the DFT code (56 atoms): 2,277 s on 32 vCPUs (Intel Xeon)."]}